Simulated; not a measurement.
{"title": "F dissolved in orthorhombic MoN, between its sites and at its vacancies", "series": ["F in conducting nitrides, at vacancies", "F in conducting nitrides, between the sites", "Light impurities in orthorhombic MoN, at Mo vacancies", "Light impurities in orthorhombic MoN, at N vacancies", "Light impurities in orthorhombic MoN, between the sites"], "method": "Plane-wave PAW DFT in VASP 6.6.1, in a neutral periodic cell of the ideal crystal, of fixed size, with no spin–orbit coupling. The supercells have no spin, though PBEsol tested the guest's main structures for a moment. The learned potentials PET-MAD-S 1.6 and PET-OMAD-S 1.0 proposed structures and shaped the optimiser's steps, and give none of the values. r²SCAN relaxed them with quicker settings: a coarse 2×2×2 k-mesh, a smearing of 0.2 eV, a cutoff of 400 eV, and softer PAW datasets, some with fewer semicore shells. Those also gave the guest's force constants, by central differences with the host held still. Its final energies are single points at 500 eV, with the recommended or harder datasets, on a 6×6×5 mesh in the coarse mesh's density (Harris's energy), extrapolated from a smearing of 0.1 eV to none. For those each structure was given any symmetry that it had within 0.1 Å, and stretched to those datasets' lattice, which was relaxed at 800 eV. r²SCAN+rVV10, PBEsol and RPBE gave single points at those structures on the coarse mesh, stretched to each one's own lattice (for r²SCAN+rVV10 only to first order, by the pressure), and take r²SCAN's correction for the mesh and its force constants. Each relaxed its own gases and elements.", "search": "Each potential relaxed the guest from starts all over the crystal and within 2.8 Å of each vacancy, and shook the lowest forms. Forms with a neighbour of another element in the vacancy, and the guest at that neighbour's site, were also sought. r²SCAN screened the unlike low ones by single points, and relaxed the likeliest. A lower form can be missed, and the guest meets no other defect or guest. Twenty random cases were searched again, harder and from another seed but with the same potentials. They gave no lower interstitial, and one trap that was 0.04 eV lower. ", "definitions": "A solution energy is that of putting one guest atom in the crystal, in the lowest form found, and is positive where that costs energy. It's static unless it has the zero-point energies, of the guest and the gas alone. At a vacancy the guest may take the empty site or lie beside it, and the removed atom joins its own pure element (body-centred cubic Mo; N₂ gas), so those energies are lower in a crystal that is poor in that element, and the sites are not for one equilibrium. A binding energy is that gained when an interstitial guest meets a vacancy that is already there. A solubility is the guests per host atom in equilibrium with 1 bar of each named gas, for an ideal gas and guests that don't meet. Above about −2 it only says how far the guest's activity must fall for the solution to be dilute, and any compound that the guest forms with the host would cap it. Values at a temperature count the guest's own harmonic vibrations and its equivalent places, but not the host's vibrations, expansion, melting or changes of phase, which can be worth a decade or two. A relaxation volume is the defect's swelling of the crystal at a fixed shape: the rise in the cell's pressure times its volume, over the bulk modulus for an even scaling of the perfect crystal. A free crystal's can differ much where the crystal is anisotropic or its atoms shift under pressure, and a small one even in sign. The strain energy is roughly what the even swelling would release, and hasn't been taken off.", "known_errors": "We found no sound measurement for this sort of guest and host, so these values are unchecked. In tests, a still finer mesh moved solution and binding energies by up to 0.07 eV (6%) in eight cases, harder datasets at 600 eV by up to 0.04 eV (1%) in six, and a self-consistent density moved five solution energies by up to 0.03 eV (1%). Seventeen metals' vacancies were within 3% of a second program's. The fine mesh's own correction can be 0.6 eV (20 to 60%), so the other methods, which borrow it, aren't wholly independent. The cell's size wasn't tested. Relaxation volumes come from the coarse mesh, and were up to 12% off for five interstitials, and probably about 20% for copper's vacancy, though one doubtful test gave 50%.", "host": {"name": "orthorhombic MoN", "structure": "MnP type, a distortion of the NiAs stacking, as a model of the hexagonal δ phase, which is unstable at 0 K in r²SCAN", "space_group": "Pnma (62)", "r²SCAN lattice constants, Å": [5.625, 2.857, 5.024], "r²SCAN bulk modulus, under a uniform stretch with no relaxation, GPa": 370, "supercell": "96 sites, about 10 Å or more from their images", "formation energy, eV per atom": {"r²SCAN": -0.5, "r²SCAN+rVV10": -0.58, "PBEsol": -0.61, "RPBE": -0.23}, "r²SCAN mean Bader charges, e": {"Mo": 1.46, "N": -1.46}}, "forms": {"as an interstitial": {"solution energy, eV": {"from F₂ gas": {"static": {"r²SCAN": 1.46, "r²SCAN+rVV10": 1.51, "PBEsol": 2.3, "RPBE": 2.06}, "with zero-point energies": {"r²SCAN": 1.52, "r²SCAN+rVV10": 1.57, "PBEsol": 2.36, "RPBE": 2.12}}, "from HF, leaving H₂": {"static": {"r²SCAN": 4.29, "r²SCAN+rVV10": 4.33, "PBEsol": 5.1, "RPBE": 4.76}, "with zero-point energies": {"r²SCAN": 4.26, "r²SCAN+rVV10": 4.3, "PBEsol": 5.07, "RPBE": 4.74}}}, "agreement": "r²SCAN, r²SCAN+rVV10, PBEsol and RPBE put the static solution energy from F₂ gas from 1.46 to 2.30 eV, a spread of 58% of r²SCAN's value.", "log₁₀ of the solubility in this form": {"under F₂": {"100 °C": {"r²SCAN": -25.3, "r²SCAN+rVV10": -25.9, "PBEsol": -36.6, "RPBE": -33.4}, "400 °C": {"r²SCAN": -16.3, "r²SCAN+rVV10": -16.6, "PBEsol": -22.5, "RPBE": -20.8}, "800 °C": {"r²SCAN": -12.0, "r²SCAN+rVV10": -12.3, "PBEsol": -16.0, "RPBE": -14.9}}, "under HF and H₂": {"100 °C": {"r²SCAN": -62.8, "r²SCAN+rVV10": -63.3, "PBEsol": -73.7, "RPBE": -69.2}, "400 °C": {"r²SCAN": -37.2, "r²SCAN+rVV10": -37.5, "PBEsol": -43.3, "RPBE": -40.7}, "800 °C": {"r²SCAN": -25.3, "r²SCAN+rVV10": -25.4, "PBEsol": -29.1, "RPBE": -27.5}}}, "r²SCAN's lowest form": {"form": "The guest lies 0.92 Å from the nearest site, which is one of N. Site with no atom of its own within 0.7 Å: N (0.9 Å from the guest). An atom of N (2.1 Å from the guest) lies off the sites, or shares one.", "guest's nearest atoms' distances, Å": {"Mo": [2.01, 2.02, 2.04], "N": [2.06, 2.45, 2.48, 2.57]}, "guest's Bader charge, e": -0.73, "guest's Bader volume, Å³": 7.8, "quanta of the guest's vibrations, meV": [57, 62, 64], "relaxation volume, Å³": 14.2, "strain energy of the fixed cell, eV": 0.24, "atoms around the guest (x y z from it, Å)": "Mo -0.53 -1.63 1.04; Mo -0.51 1.64 1.06; Mo -0.50 0.06 -1.97; N 2.06 0.05 -0.07; N -1.74 1.50 -0.84; N -1.79 -1.45 -0.92; N -1.90 0.02 1.73; N 0.90 -2.78 -0.03; N 0.91 2.81 -0.03; N 1.05 -1.40 2.44; N 1.01 -1.38 -2.51; Mo 2.48 -1.60 0.88; N 1.10 1.41 -2.51; N 1.05 1.46 2.52; Mo 2.47 1.63 0.90; Mo 2.49 -0.07 -1.85; Mo -0.41 -0.03 3.21; Mo -0.39 2.82 -1.82; Mo -0.39 -2.89 -1.82"}}, "at the Mo vacancy": {"lone vacancy's formation energy, eV": {"r²SCAN": 0.98, "r²SCAN+rVV10": 1.16, "PBEsol": 1.38, "RPBE": 0.69}, "solution energy, with the making of the vacancy, eV": {"from F₂ gas": {"static": {"r²SCAN": 0.42, "r²SCAN+rVV10": 0.55, "PBEsol": 1.18, "RPBE": 0.66}, "with zero-point energies": {"r²SCAN": 0.47, "r²SCAN+rVV10": 0.59, "PBEsol": 1.22, "RPBE": 0.7}}, "from HF, leaving H₂": {"static": {"r²SCAN": 3.25, "r²SCAN+rVV10": 3.37, "PBEsol": 3.98, "RPBE": 3.36}, "with zero-point energies": {"r²SCAN": 3.21, "r²SCAN+rVV10": 3.33, "PBEsol": 3.94, "RPBE": 3.32}}}, "binding energy, eV": {"static": {"r²SCAN": 2.02, "r²SCAN+rVV10": 2.12, "PBEsol": 2.5, "RPBE": 2.09}, "with zero-point energies": {"r²SCAN": 2.03, "r²SCAN+rVV10": 2.14, "PBEsol": 2.52, "RPBE": 2.1}}, "agreement": "r²SCAN, r²SCAN+rVV10, PBEsol and RPBE put the static binding energy from 2.02 to 2.50 eV, a spread of 24% of r²SCAN's value.", "log₁₀ of the vacancies per host atom that would trap half of the guests": {"100 °C": {"r²SCAN": -27.9, "r²SCAN+rVV10": -29.3, "PBEsol": -34.4, "RPBE": -28.8}, "400 °C": {"r²SCAN": -15.7, "r²SCAN+rVV10": -16.5, "PBEsol": -19.3, "RPBE": -16.2}, "800 °C": {"r²SCAN": -10.1, "r²SCAN+rVV10": -10.5, "PBEsol": -12.3, "RPBE": -10.4}}, "in r²SCAN": {"form": "The guest lies 0.94 Å from the nearest site, which is one of Mo. Sites with no atom of their own within 0.7 Å: Mo (0.9 Å from the guest), N (1.5 Å from the guest). An atom of N (2.2 Å from the guest) lies off the sites, or shares one.", "guest's nearest atoms' distances, Å": {"Mo": [2.07, 2.07], "N": [2.18, 2.35, 2.35]}, "guest's Bader charge, e": -0.7, "guest's Bader volume, Å³": 9.0, "quanta of the guest's vibrations, meV": [48, 50, 50], "relaxation volume, Å³": 3.8, "strain energy of the fixed cell, eV": 0.02, "atoms around the guest (x y z from it, Å)": "Mo -0.21 -1.58 1.33; Mo -0.21 1.58 1.33; N 2.08 0.00 0.64; N -1.75 -1.55 -0.20; N -1.75 1.55 -0.20; N -1.45 0.00 2.27; N 1.23 1.45 -1.93; N 1.23 -1.45 -1.93; Mo 2.60 0.00 -1.30; Mo -0.16 2.89 -0.97; Mo -0.16 -2.89 -0.97; Mo -2.87 0.00 -1.21; N -1.51 0.00 -2.80; N 1.37 2.83 0.55; N 1.37 -2.83 0.55"}}, "at the N vacancy": {"lone vacancy's formation energy, eV": {"r²SCAN": 2.12, "r²SCAN+rVV10": 2.32, "PBEsol": 2.32, "RPBE": 1.45}, "solution energy, with the making of the vacancy, eV": {"from F₂ gas": {"static": {"r²SCAN": -0.1, "r²SCAN+rVV10": 0.04, "PBEsol": 0.83, "RPBE": 0.2}, "with zero-point energies": {"r²SCAN": -0.07, "r²SCAN+rVV10": 0.07, "PBEsol": 0.86, "RPBE": 0.23}}, "from HF, leaving H₂": {"static": {"r²SCAN": 2.73, "r²SCAN+rVV10": 2.86, "PBEsol": 3.63, "RPBE": 2.9}, "with zero-point energies": {"r²SCAN": 2.67, "r²SCAN+rVV10": 2.8, "PBEsol": 3.58, "RPBE": 2.84}}}, "binding energy, eV": {"static": {"r²SCAN": 3.68, "r²SCAN+rVV10": 3.79, "PBEsol": 3.78, "RPBE": 3.31}, "with zero-point energies": {"r²SCAN": 3.72, "r²SCAN+rVV10": 3.82, "PBEsol": 3.82, "RPBE": 3.34}}, "agreement": "r²SCAN, r²SCAN+rVV10, PBEsol and RPBE put the static binding energy from 3.31 to 3.79 eV, a spread of 13% of r²SCAN's value.", "log₁₀ of the vacancies per host atom that would trap half of the guests": {"100 °C": {"r²SCAN": -50.8, "r²SCAN+rVV10": -52.2, "PBEsol": -52.1, "RPBE": -45.7}, "400 °C": {"r²SCAN": -28.5, "r²SCAN+rVV10": -29.3, "PBEsol": -29.3, "RPBE": -25.7}, "800 °C": {"r²SCAN": -18.2, "r²SCAN+rVV10": -18.7, "PBEsol": -18.7, "RPBE": -16.5}}, "in r²SCAN": {"form": "The guest is on a site of N, 0.29 Å from its centre.", "guest's nearest atoms' distances, Å": {"Mo": [2.19, 2.2, 2.21, 2.47, 2.55, 2.55], "N": [2.77, 2.85]}, "guest's Bader charge, e": -0.82, "guest's Bader volume, Å³": 8.8, "quanta of the guest's vibrations, meV": [31, 39, 42], "relaxation volume, Å³": 5.0, "strain energy of the fixed cell, eV": 0.03, "atoms around the guest (x y z from it, Å)": "Mo -1.12 -1.57 -1.05; Mo -1.10 -0.02 1.91; Mo -1.10 1.60 -1.06; Mo 1.86 -0.03 1.62; Mo 1.88 -1.53 -0.80; Mo 1.86 1.57 -0.77; N 0.28 -2.76 0.01; N -2.30 1.47 0.80; N 0.43 1.43 2.43; N 0.46 -1.40 -2.45; N 0.29 2.85 0.00; N -2.38 -1.41 0.81; N 0.45 -1.37 2.51; N 0.45 1.46 -2.53; N -2.49 0.02 -1.72; Mo -1.02 -0.02 -3.24; Mo -1.02 -2.78 1.77"}}}, "run_times": ["a perfect crystal, relaxed in r²SCAN in VASP, 3 runs (1 to 8 atoms): 80 to 1,858 s each on 32 vCPUs (AMD EPYC).", "a perfect crystal, relaxed in PBEsol in VASP, 2 runs (1 to 8 atoms): 40 to 996 s each on 32 vCPUs (AMD EPYC).", "a perfect crystal, relaxed in RPBE in VASP, 2 runs (1 to 8 atoms): 49 to 1,323 s each on 32 vCPUs (AMD EPYC).", "a perfect crystal, relaxed in r²SCAN+rVV10 in VASP, 2 runs (1 to 8 atoms): 50 to 1,572 s each on 32 vCPUs (AMD EPYC).", "a reference gas, relaxed in r²SCAN in VASP, with its vibrations, 4 runs (2 atoms): 197 to 355 s each on 16 vCPUs (AMD EPYC, Intel Xeon).", "a reference gas, relaxed in PBEsol in VASP, with its vibrations, 4 runs (2 atoms): 131 to 195 s each on 16 vCPUs (AMD EPYC, Intel Xeon).", "a reference gas, relaxed in RPBE in VASP, with its vibrations, 4 runs (2 atoms): 90 to 185 s each on 16 vCPUs (AMD EPYC).", "a reference gas, relaxed in r²SCAN+rVV10 in VASP, with its vibrations, 4 runs (2 atoms): 550 to 1,448 s each on 16 vCPUs (AMD EPYC).", "single points in r²SCAN and r²SCAN+rVV10 in VASP, with Bader charges by critic2, and r²SCAN's levels on the fine mesh, 11 runs (95 to 97 atoms): 2,908 to 14,310 s each on 32 vCPUs (AMD EPYC, Intel Xeon).", "a PBEsol single point in VASP, on the coarse mesh, 11 runs (95 to 97 atoms): 388 to 539 s each on 16 vCPUs (AMD EPYC, Intel Xeon).", "a RPBE single point in VASP, on the coarse mesh, 11 runs (95 to 97 atoms): 516 to 1,534 s each on 16 vCPUs (AMD EPYC, Intel Xeon).", "a search for forms and paths with the learned potential PET-MAD-S 1.6, which only proposes structures (97 atoms): 3,869 s on 8 vCPUs (AMD EPYC).", "a search for forms and paths with the learned potential PET-OMAD-S 1.0, which only proposes structures (97 atoms): 2,029 s on 8 vCPUs (AMD EPYC).", "the choice of the next runs, with any further paths from the learned potential PET-MAD-S 1.6, 9 runs: 2 to 74 s each on 4 vCPUs (AMD EPYC, Intel Xeon).", "a r²SCAN single point in VASP, to screen a proposed structure, 72 runs (95 to 97 atoms): 350 to 966 s each on 16 vCPUs (AMD EPYC, Intel Xeon).", "a r²SCAN relaxation in VASP, with the guest's force constants, 5 runs (96 to 97 atoms): 2,533 to 5,088 s each on 32 vCPUs (AMD EPYC, Intel Xeon).", "a r²SCAN search for a saddle in VASP, with the guest's force constants and a descent to its ends, 9 runs (97 atoms): 2,267 to 13,853 s each on 32 vCPUs (AMD EPYC, Intel Xeon).", "a r²SCAN search for a saddle in VASP, from an elastic band, with the guest's force constants and a descent to its ends, 2 runs (97 atoms): 2,701 to 5,820 s each on 32 vCPUs (AMD EPYC).", "PBEsol single points in VASP, with and without spin, 4 runs (96 to 97 atoms): 1,155 to 1,557 s each on 16 vCPUs (AMD EPYC, Intel Xeon).", "a search for single sites' forms with the learned potential PET-MAD-S 1.6, which only proposes structures, 2 runs (95 atoms): 466 to 624 s each on 4 vCPUs (AMD EPYC).", "a search for single sites' forms with the learned potential PET-OMat-S 1.0, which only proposes structures, 2 runs (95 atoms): 341 to 469 s each on 4 vCPUs (AMD EPYC).", "a r²SCAN relaxation in VASP, 2 runs (95 atoms): 708 to 2,283 s each on 32 vCPUs (Intel Xeon).", "a search for the guest's forms at a vacancy with the learned potential PET-MAD-S 1.6, which only proposes structures, 4 runs (96 atoms): 145 to 528 s each on 8 vCPUs (AMD EPYC, Intel Xeon).", "a search for the guest's forms at a vacancy with the learned potential PET-OMAD-S 1.0, which only proposes structures, 2 runs (96 atoms): 109 to 258 s each on 8 vCPUs (Intel Xeon)."]}